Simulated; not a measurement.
{"formula": "Na3Li2AtO6", "space_group": "C2/m", "property": "band gap", "method": {"name": "HSE06, without phonons or spin–orbit coupling, but for the values that name the coupling", "program": "dft", "known_error": "In our tests on 150 semiconductors to which it gave 1 to 4 eV, HSE06 missed the measured gap by 0.3 eV on average, and was up to about 1 eV too narrow in ionic ones."}, "notes": ["HSE06's band edges were sought on its k-mesh, at points where the ground state's bands lie at or near their edges, and where its own levels pointed to a narrower gap. So a place that symmetry doesn't fix is usually taken from those bands, and is only rough.", "The change that spin–orbit coupling makes to the gap is from HSE06 made self-consistent with it.", "Coordinates of k are in the reciprocal axes of the conventional cell.", "The remaining notes are on the crystal's structure and ground state.", "Nearly all the compounds of At from which the hull is built are copies of like elements' compounds, so a missing competing phase is likelier than usual.", "Spin–orbit coupling, left out unless a result names it, is strong in At. In our r²SCAN tests it raised four astatides' formation energies by 0.2 eV per At atom, lowered KAtF₄'s by as much, and narrowed the astatides' gaps by up to 0.9 eV."], "structure": {"cell": {"a": 5.415, "b": 9.341, "c": 5.633, "beta": 108.7}, "sites": [["Na", "2a", 0, 0, 0], ["Na", "4g", 0, 0.3213, 0], ["Li", "4h", 0, 0.1657, 0.5], ["At", "2d", 0, 0.5, 0.5], ["O", "4i", 0.2656, 0, 0.711], ["O", "8j", 0.2236, 0.3464, 0.7123]], "relaxed_in": "r²SCAN", "starting_structure": "a guess, made by putting other elements into another crystal's structure, with its cell estimated from like compounds, by learned potentials and a fit to DFT's volumes"}, "values": {"band_gap_eV": 2.87, "gap_type": "indirect", "valence_top_at": "near k = (0.32, 1, −0.19)", "conduction_bottom_at": "Γ", "least_direct_gap_eV": 3.07, "least_direct_gap_at": "Γ", "band_gap_with_spin_orbit_eV": 2.92, "least_direct_gap_with_spin_orbit_eV": 3.11}, "ground_state": {"method": "r²SCAN", "program": "dft", "energy_above_hull_meV_per_atom": 3, "band_gap_eV": 1.76, "band_gap_with_spin_orbit_eV": 1.8, "magnetic_order": "none"}, "run_times": {"this_property": ["HSE06 single point with band energies, 2 runs (12 atoms): 19 s (3×3×3 k-mesh, bands at 1 k-point) and 20 s (84 k-points, bands at 7 k-points) on 16 vCPUs.", "HSE06+SOC single point with band energies (12 atoms, 3×3×3 k-mesh, bands at 1 k-point): 52 s on 16 vCPUs (AMD EPYC).", "Together these used 24 vCPU-minutes."]}}